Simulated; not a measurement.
{"subject": "a clean grain boundary", "material": "Ge (diamond)", "boundary": "Σ99 (771)[1-10] symmetric tilt boundary", "method": "Plane-wave PAW DFT in our DFT code, at 0 K, without vibrations or spin–orbit coupling. The cell is a periodic bicrystal of 112 atoms, with two equivalent boundaries about 16 Å apart. r²SCAN relaxed its atoms (to 0.01 eV/Å, from a shaken start in place of the program's test for saddles) and its third vector, with the other two held at r²SCAN's bulk lattice. The boundary's energy is the bicrystal's excess over the perfect crystal, on the same k-points in the plane. The work of separation is the energy to part one boundary into two faces in the same repeat, so it has no plastic work and no larger reconstruction. The faces are as the cut leaves them, and may keep part of the boundary. r²SCAN relaxed the faces on a coarser mesh, and their energy is on the bicrystal's. The values in HSE06 and PBEsol are single points on r²SCAN's structures, scaled evenly to each method's own bulk volume. The bicrystal's mesh has 5 k-points, a Gaussian smearing of 0.01 eV is extrapolated to none, and the smooth cutoff's middle is 450 eV in r²SCAN, 300 eV in HSE06 and 450 eV in PBEsol. The search for lower electronic states was on for these energies.", "search": "Potentials only proposed the structures. 5,274 trials, many with annealing, varied the grains' slide and the boundary's number of atoms, in repeats of up to 2 coincidence cells. Most ran on Tersoff's and Kumagai's potentials for silicon, scaled to this lattice, and the learned potential PET-MAD ranked the best. The first two searches, which were independent, ended on the same energy. r²SCAN relaxed 3 candidates, and this is the lowest that ended soundly, or the simplest within 0.003 J/m² plus 0.7% of it. The cut is the weakest that the potential found among 82 flat and wavy ones, with the two weakest compared in r²SCAN.", "lab_check": "Our energies of semiconductors' boundaries have no lab check, as we found no usable measurement in Si or Ge.", "our_tests": "These are of samples from all our crystals. Of 62 boundaries searched again, about three times as long and from other seeds, 4 fell by 3 to 5% in energy and no other by over 1%. In 30, grains 1.7 times as thick changed the energy by 1.3% on average (at most 6.5%), and the excess volume by 0.03 Å (10% of its mean). Relaxing 13 again, with no symmetry and the program's own tolerances and test for saddles, left 12 within 0.5%, while one grain of the other transformed. On six, VASP's r²SCAN was within 3% of our DFT code's in the work of separation, and in the energy within 4%, or 0.003 J/m² for a twin of 0.02.", "doubts": ["Its work of separation is an upper bound, as a larger repeat or a further search may find a weaker cut.", "Some of these results are doubtful; see the notes after them."], "geometry": {"relation": "The upper grain is the lower one turned by 180° about the boundary's normal.", "disorientation_deg": 11.5, "lower_grain's_directions": {"x": "[1-10]", "y": "[1 1 -14]"}, "r²SCAN_lattice_constants_A": [5.677, 5.677, 5.677], "in_series": ["symmetric tilt about [1-10], at 168.5° (the tilt angle, which is 0° on (001))"]}, "boundary_energy_J_m2": {"r²SCAN": 0.423, "HSE06": 0.428, "PBEsol": 0.361}, "work_of_separation_J_m2": {"r²SCAN": 2.01, "HSE06": 2.03, "PBEsol": 1.81}, "agreement": "The methods agree on the sign of the boundary's energy, and span 16% of r²SCAN's value. The methods agree on the sign of the work of separation, and span 11% of r²SCAN's value.", "r²SCAN_plain_faces": {"about": "r²SCAN relaxed the perfect crystal's slab, 14 Å thick or more and in its smallest repeat, at the flat cut on this plane that the potential found weakest. Where the grains' planes differ, it's the mean of their two slabs. The work to those faces is the work of that cleaving less the boundary's energy.", "work_of_cleaving_the_perfect_crystal_J_m2": 2.46, "work_of_separation_to_those_faces_J_m2": 2.04}, "r²SCAN_form": {"about": "A bond joins atoms within 3.07 Å. An atom is disturbed if its nearest shells, of twelve or more atoms, lie, as a root mean square, over a tenth of the shortest bond from their places in either grain. A hole's radius is the distance from its middle to the nearest nucleus. Counts are for one boundary.", "excess_volume_A3_per_A2": 0.03, "repeat_in_coincidence_cells": 1, "repeat's_area_A2": 80.2, "the_boundary's_plane_is": "a mirror", "disturbed_atoms_per_nm2": 20.0, "net_bonds_missing_per_nm2": 0.0, "bonds_cut_in_separation_per_nm2": 11.2, "shortest_distances_A": {"bicrystal": {"Ge–Ge": 2.38}, "bulk": {"Ge–Ge": 2.46}}, "roomiest_hole's_radius_A": {"bicrystal": 2.84, "bulk": 2.46}}, "r²SCAN_sites": {"about": "The 12 most disturbed of the boundary's unlike sites, and then the bulk's.", "columns": ["element", "height_over_the_boundary_A", "in_each_repeat", "bonds", "shortest_bond_A", "mean_bond_A", "voronoi_volume_A3", "bader_charge_e"], "rows": [["Ge", 1.24, 2, 4, 2.42, 2.45, 23.5, -0.01], ["Ge", 1.75, 2, 4, 2.38, 2.41, 21.2, -0.03], ["Ge", 0.0, 1, 4, 2.5, 2.57, 27.0, 0.03], ["Ge", 0.0, 1, 4, 2.38, 2.39, 20.8, -0.04], ["Ge", 2.78, 2, 4, 2.42, 2.48, 23.6, 0.01], ["Ge", 0.0, 1, 4, 2.5, 2.52, 24.3, 0.0], ["Ge", 2.37, 2, 4, 2.47, 2.52, 24.9, 0.01], ["Ge", 0.0, 1, 4, 2.39, 2.4, 21.2, 0.0], ["Ge", 0.0, 1, 4, 2.46, 2.46, 22.9, 0.0], ["Ge", 0.0, 1, 4, 2.45, 2.45, 22.8, 0.0], ["Ge", 5.02, 2, 4, 2.44, 2.49, 23.4, 0.01], ["Ge", 2.05, 2, 4, 2.47, 2.48, 23.4, 0.0], ["Ge", "bulk", null, 4, 2.46, 2.46, 22.9, 0.0]]}, "band_edges_eV": {"about": "The bicrystal's levels are of its sampled k-points alone, which can miss their extremes by tenths of an eV, and a level within about 0.05 eV of an edge can't be told from it. The grains' edges are the perfect crystal's, aligned by the potentials at the atoms in their middles, and where the grains differ, the edge nearer to midgap is taken, and their offset alone narrows the cell's gap. A level beyond its edge, or a gap wider than the crystal's, comes from that sampling or the thin grains, and means only that no level was found in the gap there.", "r²SCAN": {"gap": 0.02, "the_perfect_crystal's_gap": 0.35, "highest_filled_level_over_the_valence_edge": -0.05, "lowest_empty_level_over_the_conduction_edge": -0.38}, "HSE06": {"gap": 0.26, "the_perfect_crystal's_gap": 0.71, "highest_filled_level_over_the_valence_edge": -0.01, "lowest_empty_level_over_the_conduction_edge": -0.47}}, "r²SCAN_other_forms": [{"repeat_in_coincidence_cells": 1, "boundary_energy_J_m2": 0.465, "excess_volume_A3_per_A2": 0.06}, {"repeat_in_coincidence_cells": 1, "boundary_energy_J_m2": 0.488, "excess_volume_A3_per_A2": 0.08}], "r²SCAN_structure": {"about": "The relaxed bicrystal, in Cartesian Å. One boundary lies at z = 16.00, and the other at about 0.", "cell": [[4.014, 0.0, 0.0], [-2.007, 19.969, 0.0], [0.0, 0.0, 32.005]], "atoms": ["Ge 2.01 2.89 0.00", "Ge 0.00 4.37 0.00", "Ge 2.01 8.68 0.00", "Ge 0.00 10.09 0.00", "Ge 2.01 14.21 0.00", "Ge 0.00 15.53 0.00", "Ge 2.01 18.43 1.24", "Ge 0.00 17.14 1.75", "Ge 0.00 11.52 2.00", "Ge 2.01 12.89 2.00", "Ge 2.01 7.30 2.05", "Ge 0.00 5.85 2.06", "Ge 2.01 1.71 2.37", "Ge 0.00 0.33 2.78", "Ge 0.00 15.89 3.78", "Ge 2.01 14.51 3.82", "Ge 2.01 8.82 4.03", "Ge 0.00 10.23 4.04", "Ge 0.00 4.66 4.24", "Ge 2.01 3.24 4.35", "Ge 2.01 19.04 5.02", "Ge 0.00 17.65 5.43", "Ge 2.01 13.27 5.88", "Ge 0.00 11.87 5.90", "Ge 2.01 7.62 6.15", "Ge 0.00 6.20 6.19", "Ge 2.01 2.02 6.56", "Ge 0.00 0.63 6.90", "Ge 0.00 16.39 7.56", "Ge 2.01 14.97 7.67", "Ge 0.00 10.69 8.00", "Ge 2.01 9.28 8.00", "Ge 0.00 5.00 8.33", "Ge 2.01 3.58 8.44", "Ge 2.01 19.34 9.11", "Ge 0.00 17.95 9.44", "Ge 2.01 13.76 9.81", "Ge 0.00 12.35 9.85", "Ge 2.01 8.10 10.10", "Ge 0.00 6.70 10.12", "Ge 2.01 2.32 10.57", "Ge 0.00 0.93 10.98", "Ge 0.00 16.73 11.65", "Ge 2.01 15.31 11.76", "Ge 2.01 9.74 11.96", "Ge 0.00 11.15 11.97", "Ge 0.00 5.46 12.18", "Ge 2.01 4.08 12.22", "Ge 2.01 19.64 13.22", "Ge 0.00 18.26 13.63", "Ge 2.01 14.12 13.95", "Ge 0.00 12.67 13.96", "Ge 0.00 7.08 14.00", "Ge 2.01 8.45 14.01", "Ge 2.01 2.83 14.25", "Ge 0.00 1.54 14.76", "Ge 0.00 17.08 16.00", "Ge 2.01 15.60 16.00", "Ge 0.00 11.29 16.00", "Ge 2.01 9.88 16.00", "Ge 0.00 5.76 16.00", "Ge 2.01 4.44 16.00", "Ge 0.00 1.54 17.25", "Ge 2.01 2.83 17.75", "Ge 2.01 8.45 18.00", "Ge 0.00 7.08 18.00", "Ge 0.00 12.67 18.05", "Ge 2.01 14.12 18.06", "Ge 0.00 18.26 18.37", "Ge 2.01 19.64 18.78", "Ge 2.01 4.08 19.78", "Ge 0.00 5.46 19.82", "Ge 0.00 11.15 20.03", "Ge 2.01 9.74 20.04", "Ge 2.01 15.31 20.25", "Ge 0.00 16.73 20.35", "Ge 0.00 0.93 21.03", "Ge 2.01 2.32 21.43", "Ge 0.00 6.70 21.88", "Ge 2.01 8.10 21.90", "Ge 0.00 12.35 22.15", "Ge 2.01 13.76 22.19", "Ge 0.00 17.95 22.57", "Ge 2.01 19.34 22.90", "Ge 2.01 3.58 23.56", "Ge 0.00 5.00 23.68", "Ge 2.01 9.28 24.00", "Ge 0.00 10.69 24.01", "Ge 2.01 14.97 24.33", "Ge 0.00 16.39 24.45", "Ge 0.00 0.63 25.11", "Ge 2.01 2.02 25.44", "Ge 0.00 6.20 25.81", "Ge 2.01 7.62 25.85", "Ge 0.00 11.87 26.11", "Ge 2.01 13.27 26.12", "Ge 0.00 17.65 26.58", "Ge 2.01 19.04 26.98", "Ge 2.01 3.24 27.66", "Ge 0.00 4.66 27.76", "Ge 0.00 10.23 27.97", "Ge 2.01 8.82 27.98", "Ge 2.01 14.51 28.19", "Ge 0.00 15.89 28.23", "Ge 0.00 0.33 29.22", "Ge 2.01 1.71 29.63", "Ge 0.00 5.85 29.95", "Ge 2.01 7.30 29.96", "Ge 2.01 12.89 30.01", "Ge 0.00 11.52 30.01", "Ge 0.00 17.14 30.26", "Ge 2.01 18.43 30.76"]}, "notes_on_the_results": {"doubts": ["Few or none of the search's random starts led straight to this form, so a lower one may well exist.", "The grains are distorted even in their middles (an atom's neighbours lie up to 0.17 Å from their places), so the two boundaries interact. ", "Its other forms may differ from it only in their grains' thickness."]}, "run_times": ["search for the boundary's low forms, on Tersoff's potential for silicon (in LAMMPS) and the learned potential PET-MAD, 2 runs: 1,200 to 1,562 s each on 16 vCPUs (AMD EPYC).", "search for the boundary's low forms, on Kumagai's potential for silicon (in LAMMPS) and the learned potential PET-MAD, 2 runs: 1,228 to 1,575 s each on 16 vCPUs (AMD EPYC).", "r²SCAN relaxation of the bulk, in our DFT code (2 atoms): 6 s on 16 vCPUs (AMD EPYC).", "r²SCAN relaxation of one form of the boundary, with single points of it and of the perfect crystal, in our DFT code, 3 runs (112 to 120 atoms): 140 to 490 s each on 16 vCPUs (AMD EPYC, Intel Xeon).", "r²SCAN single points of the bicrystal and the perfect crystal, in our DFT code, 3 runs (112 to 120 atoms): 17 to 21 s each on one H100.", "search for the weakest cut, on the learned potential PET-MAD (112 atoms): 95 s on 16 vCPUs (AMD EPYC).", "r²SCAN relaxation and single point of the cleaved cell, in our DFT code, 3 runs (50 to 112 atoms): 19 to 70 s each on one H100.", "HSE06 relaxation of the bulk, in our DFT code (2 atoms): 26 s on 16 vCPUs (AMD EPYC).", "HSE06 single points of the bicrystal and the perfect crystal, in our DFT code (112 atoms): 60 s on one H100.", "HSE06 single point of the cleaved cell, in our DFT code (112 atoms): 84 s on one H100.", "PBEsol relaxation of the bulk, in our DFT code (2 atoms): 5 s on 16 vCPUs (AMD EPYC).", "PBEsol single points of the bicrystal and the perfect crystal, in our DFT code (112 atoms): 17 s on one H100.", "PBEsol single point of the cleaved cell, in our DFT code (112 atoms): 14 s on one H100.", "search for the perfect crystal's weakest flat cut, on the learned potential PET-MAD (50 atoms): 37 s on 8 vCPUs (AMD EPYC)."]}